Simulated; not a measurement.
{"formula": "Ti2PtP2", "space_group": "P6_3/mmc", "property": "electric field gradients and quadrupole couplings", "method": {"name": "r²SCAN", "program": "dft", "known_error": "In our tests on 74 crystals, 83 quadrupole couplings of various elements lay typically 10% from the measured ones, and within 25% four times in five, though small ones can be far off."}, "notes": ["The gradients are for atoms at rest. Vzz is the tensor's principal value of largest size. A site's number counts its element's sites in the structure's order.", "Spin–orbit coupling is left out, which can move the gradients at and beside Pt. In our tests it moved some heavy elements' by next to nothing, and Bi's in Bi₂Se₃ by over half."], "caution": "Some of these results are doubtful; see the notes after them.", "structure": {"cell": {"a": 3.84, "c": 12.339}, "sites": [["Ti", "4f", "1/3", "2/3", 0.5989], ["Pt", "2b", 0, 0, 0.25], ["P", "2a", 0, 0, 0], ["P", "2c", "1/3", "2/3", 0.25]], "relaxed_in": "r²SCAN", "starting_structure": "a guess, made by putting other elements into a known structure and scaling its cell"}, "values": {"sites": {"Ti": {"Vzz_1e21_V_per_m2": 0.0}, "Pt": {"Vzz_1e21_V_per_m2": null}, "P1": {"Vzz_1e21_V_per_m2": 2.1, "asymmetry": 0.0}, "P2": {"Vzz_1e21_V_per_m2": 0.49, "asymmetry": 0.0}}}, "ground_state": {"method": "r²SCAN", "program": "dft", "energy_above_hull_meV_per_atom": 187, "magnetic_order": "none"}, "notes_on_the_results": {"notes": ["In 10²¹ V/m², Vzz comes out as +19.6 (asymmetry 0.00) at Pt. That isn't given as a value, since it's what is left of large parts that cancel, on which our codes have disagreed.", "At Ti, Vzz is under 0.005 in size, and is counted as zero.", "At P1 and P2, a coarser mesh of k-points may change the gradient by up to a quarter, or by 0.04 × 10²¹ V/m² where it is small."]}, "run_times": {"this_property": ["r²SCAN single point with electric field gradients, 2 runs (10 atoms): 9 s (1,734 k-points) and 11 s (3,087 k-points) on 16 vCPUs (AMD EPYC)."]}}